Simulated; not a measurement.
{"reaction": "Ti(OH)2F2 + H2O → Ti(OH)3F + HF", "what": "Protolysis in the gas: the OH of H2O takes the place of F on Ti, and that leaves with its H.", "about": "One reaction of two uncharged molecules in the gas. The first is a precursor for atomic layer or chemical vapour deposition, a fragment of one or the product of its earlier exchanges, and the other a co-reactant, etchant, by-product or radical that it may meet. Such reactions run where doses overlap, and are only analogues of those on a surface. The reaction was listed by rule, so the same pair may react faster in another way, and its molecules may never have been made. Each is taken as a monomer, though some, such as BH3 and many of Al's, dimerise. Formulas show which atoms are joined, and no multiple bonds.", "method": {"program": "PySCF 2.15.1, in Gaussian basis sets with density fitting. Elements beyond Kr have scalar-relativistic core potentials, and lighter ones no relativity.", "search": "The learned potential OrbMol-v2 searched each molecule's shapes, conformers and spins. It sought the path from random guesses with the bonds half made, and by drawing the free molecules together, and followed each saddle down on both sides. Isomers of one complex are taken to interconvert freely.", "structures": "The lowest few forms of each molecule and the lowest path's saddles were relaxed in ωB97X-D3(BJ), in def2-TZVP with def2-SVP on C and H. So were that path's intermediates, and the reactants' complex and the deepest one where the potential binds them by over 34 kJ/mol, in one whole spin. That functional also gave the harmonic vibrations (by finite differences), the dipoles, the Mayer bond orders and the Hirshfeld charges, whose free atoms are spherical, spin-restricted Hartree–Fock ones.", "energies": "Single points on those structures in def2-TZVPD, with no counterpoise correction. ωB97M-V is the main method, and each molecule has the spin that is lowest in it. Open shells are unrestricted, and so is a singlet saddle, pair's complex or molecule with a partly filled d shell, where ωB97X-D3(BJ) finds that lower. Those states were tested for stability only in that functional, from which the others start. The d⁰ molecules of Cr, Ru and Os were tested too, unless a doubt says otherwise, but are taken as open shells only where all four functionals prefer that by 8 kJ/mol or more, since exact exchange favours it. Other singlet molecules are restricted and untested. r²SCAN has no exact exchange, and usually puts barriers too low. Spin–orbit coupling is left out, but for the levels of free O, OH and halogen atoms, which are from separate first-order PBE0 runs in our DFT code.", "CCSD(T)": "On restricted Hartree–Fock orbitals with a frozen core, in def2-TZVPP, plus MP2's change on going to def2-QZVPP. It isn't extrapolated to a complete basis. Transition metals' outer s and p shells, and the d shells of Ga to Br and In to I, are correlated in these valence bases with no counterpoise correction, which overbinds their saddles and complexes (by up to 26 kJ/mol, or 39%, in a few tests in MP2).", "thermal_terms": "Ideal gases at 1 bar, of rigid rotors with unscaled harmonic vibrations, each in one conformer. The entropy of modes under about 100 cm⁻¹ is damped by Grimme's formula. All the methods share these terms.", "rates": "Transition-state theory from the free reactants over each saddle, with Eckart's tunnelling. That is in series with their meeting, as hard spheres 5 Å across, and with the products' parting, by detailed balance with such a meeting (or for a single product, with its falling apart at kT/h). They're forward rates, in the limit of high pressure, with any complex in a steady state. An error of 10 kJ/mol changes one eightfold at 300 °C. The shared entropies' error can be tenfold too, and isn't in the spread."}, "known_errors": ["Against measurements on small molecules, ωB97M-V missed three of our five marks. Its reaction enthalpies are off by 7 kJ/mol on average (8%) in 27 cases with no transition metal, which passed, and by 20 (24%) in 14 with one, which missed. Its 16 rates of abstraction are off threefold on average, which passed. Its 12 other rates are off twentyfold, and their changes between like cases by 106%, which missed. The worst are its only two of transition metals: Ti(NMe2)4 with NH3 is ten million times too slow, for no known reason, and Fe(CO)4 with H2, which changes spin, 20,000 times too fast. Its 20 activation energies are off by 7 kJ/mol (42%), which missed. In that order CCSD(T), which lacks that Ti case, is off by 6%, 16%, elevenfold, eightfold and 21%. Four more cases have no calculated rate. Nearly all the rates are of silanes and germanes, and none is of Mo, W, Ru, Rh or Ir, nor of an exchange between centres, a silylation, an addition to an oxo or a transfer of O.", "In 47 random cases with a rate, most of them small, a separate search from other random starts gave one over ten times higher in 1 (2%), by 300,000 times, and over ten times lower in 2.", "DFT refines only the potential's lowest saddle for a stage, unless that fails. "], "molecules": {"Ti(OH)2F2": {"spin": "singlet", "reacting_bonds": ["Ti–F 1.77 Å, order 0.93"], "dipole_D": 3.31, "symmetry_number": 1}, "H2O": {"spin": "singlet", "reacting_bonds": ["H–O 0.96 Å, order 1.00"], "dipole_D": 2.05, "symmetry_number": 2}, "Ti(OH)3F": {"spin": "singlet", "reacting_bonds": ["Ti–O 1.79 Å, order 1.07"], "dipole_D": 3.56, "symmetry_number": 3}, "HF": {"spin": "singlet", "reacting_bonds": ["H–F 0.93 Å, order 0.97"], "dipole_D": 1.9, "symmetry_number": 1}}, "reaction_enthalpy_at_298_K_kJ_mol": {"ωB97M-V": 46.0, "PW6B95-D3(BJ)": 45.8, "PBE0-D3(BJ)": 45.3, "r²SCAN-D4": 49.1, "CCSD(T)": 40.0, "range": "9.1 kJ/mol, 20% of their mean size", "signs": "agree"}, "of_which_zero_point_kJ_mol": -2.7, "reaction_entropy_at_298_K_J_mol_K": -20.6, "ωB97M-V_reaction_free_energy_at_1_bar_kJ_mol": {"100 °C": 53.3, "200 °C": 54.7, "300 °C": 55.8, "400 °C": 56.7}, "paths": [{"whole_spin": "singlet", "tries": 276, "path": "The lowest found. A lower one may exist.", "stages": [{"saddle_between": "the reactants' complex and the products' complex, by descents in DFT", "imaginary_mode_cm-1": "474i", "enthalpy_over_the_free_reactants_at_298_K_kJ_mol": {"ωB97M-V": 29.1, "PW6B95-D3(BJ)": 32.4, "PBE0-D3(BJ)": 26.8, "r²SCAN-D4": 17.8, "CCSD(T)": 25.9, "range": "14.6 kJ/mol, 55% of their mean size", "signs": "agree"}, "of_which_zero_point_kJ_mol": 2.8, "entropy_at_298_K_J_mol_K": -171.7, "parting": ["Ti–F 2.21 Å, order 0.39", "H–O 1.22 Å, order 0.44"], "forming": ["Ti–O 1.97 Å, order 0.67", "H–F 1.13 Å, order 0.50"], "charge_on_the_first_reactants_atoms_e": -0.06, "structure_Å": "Ti 0.00 0.00 0.00; F -0.45 0.65 -2.06; F 0.66 -0.93 1.34; O 0.60 1.66 0.25; H 0.43 2.39 -0.37; O -1.76 -0.20 0.20; H -2.42 0.28 -0.30; O 0.83 -1.06 -1.44; H 0.18 -0.29 -2.13; H 0.83 -2.01 -1.55"}], "lowest_complexes_found": [{"what": "the reactants' complex", "enthalpy_over_the_free_reactants_at_298_K_kJ_mol": {"ωB97M-V": -40.4, "PW6B95-D3(BJ)": -37.3, "PBE0-D3(BJ)": -36.5, "r²SCAN-D4": -43.4, "range": "6.9 kJ/mol, 18% of their mean size", "signs": "agree"}, "entropy_at_298_K_J_mol_K": -158.9, "parting": ["Ti–F 1.79 Å, order 0.88", "H–O 0.97 Å, order 0.96"], "forming": ["Ti–O 2.36 Å, order 0.30", "H–F 2.42 Å, order 0.00"], "charge_on_the_first_reactants_atoms_e": -0.18}]}], "rates": {"°C": [100, 200, 300, 400], "log10_rate_constant_cm3_per_molecule_and_s": {"ωB97M-V": [-19.5, -18.4, -17.7, -17.1], "PW6B95-D3(BJ)": [-19.9, -18.8, -18.0, -17.4], "PBE0-D3(BJ)": [-19.1, -18.1, -17.5, -17.0], "r²SCAN-D4": [-17.9, -17.2, -16.6, -16.3], "CCSD(T)": [-19.0, -18.0, -17.4, -16.9], "range": [2.0, 1.6, 1.4, 1.1]}, "ωB97M-V_log10_chance_per_collision": [-10.2, -9.2, -8.5, -8.0], "ωB97M-V_limited_at_300_°C_by": "a saddle", "ωB97M-V_tunnelling_factor_at_the_highest_saddle": [1.0, 1.0, 1.0, 1.0]}, "run_times": ["search over shapes, conformers and spins, with the learned potential OrbMol-v2, 4 runs (2 to 8 atoms): 12 to 42 s each on 4 vCPUs (AMD EPYC, Intel Xeon).", "ωB97X-D3(BJ) relaxations and vibrations, and single points in four functionals, in PySCF, 2 runs (7 to 8 atoms): 210 to 279 s each on 8 vCPUs (AMD EPYC).", "ωB97X-D3(BJ) relaxations and vibrations, and single points in four functionals, in PySCF, 2 runs (2 to 3 atoms): 10 to 18 s each on 4 vCPUs (AMD EPYC).", "search for a reaction's path, with the learned potential OrbMol-v2, 2 runs (10 atoms): 242 to 428 s each on 16 vCPUs (AMD EPYC).", "ωB97X-D3(BJ) saddle search and vibrations, and single points in four functionals, in PySCF (10 atoms): 738 s on 8 vCPUs (AMD EPYC).", "ωB97X-D3(BJ) relaxation of a complex, its vibrations, and single points in four functionals, in PySCF (10 atoms): 303 s on 8 vCPUs (AMD EPYC).", "CCSD(T) in a triple-zeta basis, and MP2 in that and a quadruple-zeta one, in PySCF (10 atoms): 811 s on 16 vCPUs (AMD EPYC).", "CCSD(T) in a triple-zeta basis, and MP2 in that and a quadruple-zeta one, in PySCF, 2 runs (7 to 8 atoms): 348 to 453 s each on 8 vCPUs (AMD EPYC, Intel Xeon).", "CCSD(T) in a triple-zeta basis, and MP2 in that and a quadruple-zeta one, in PySCF, 2 runs (2 to 3 atoms): 4 to 5 s each on 4 vCPUs (AMD EPYC)."]}